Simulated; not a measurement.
{"formula": "FrNa2AsS4", "space_group": "I-42m", "property": "band gap", "method": {"name": "HSE06, without phonons or spin–orbit coupling, but for the values that name the coupling", "program": "dft", "known_error": "In our tests on 150 semiconductors to which it gave 1 to 4 eV, HSE06 missed the measured gap by 0.3 eV on average, and was up to about 1 eV too narrow in ionic ones."}, "notes": ["The change that spin–orbit coupling makes to the gap is from HSE06 made self-consistent with it.", "Coordinates of k are in the reciprocal axes of the conventional cell.", "The remaining notes are on the crystal's structure and ground state.", "Nearly all the compounds of Fr from which the hull is built are copies of like elements' compounds, so a missing competing phase is likelier than usual."], "structure": {"cell": {"a": 7.202, "c": 8.779}, "sites": [["Fr", "2a", 0, 0, 0], ["Na", "4d", 0, 0.5, 0.25], ["As", "2b", 0, 0, 0.5], ["S", "8i", 0.1764, 0.1764, 0.3606]], "relaxed_in": "r²SCAN+rVV10", "starting_structure": "a guess, made by putting other elements into another crystal's structure, with its cell estimated from like compounds, by learned potentials and a fit to DFT's volumes"}, "values": {"band_gap_eV": 3.23, "gap_type": "indirect", "valence_top_at": "zone-boundary point k = (0.5, 0.5, 0)", "conduction_bottom_at": "zone-boundary point k = (0, 0, 1)", "least_direct_gap_eV": 3.31, "least_direct_gap_at": "zone-boundary point k = (0, 0, 1)", "band_gap_with_spin_orbit_eV": 3.19, "least_direct_gap_with_spin_orbit_eV": 3.29}, "ground_state": {"method": "r²SCAN+rVV10", "program": "dft", "energy_above_hull_meV_per_atom": 30, "band_gap_eV": 2.38, "band_gap_with_spin_orbit_eV": 2.35, "magnetic_order": "none"}, "run_times": {"this_property": ["HSE06 single point with band energies (8 atoms, 75 k-points, bands at 4 k-points): 27 s on 16 vCPUs (Intel Xeon).", "HSE06 single point (8 atoms, 16 k-points): 8 s on 16 vCPUs (Intel Xeon).", "HSE06+SOC single point (8 atoms, 16 k-points): 58 s on 16 vCPUs (AMD EPYC).", "Together these used 25 vCPU-minutes."]}}